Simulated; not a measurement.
{"material": "I-42d MgSiAs₂(101) on Cmcm Sr₂Ta₂O₇(010)", "family": "junctions of semiconductors and insulators", "design": {"substrate": "Sr2Ta2O7", "film": "MgSiAs2", "fit": 1}, "method": "One abrupt interface between two stoichiometric slabs in vacuum, at 0 K, with the film strained to the substrate. Indices are on the axes of each space group's standard setting. Each crystal was relaxed beforehand in r²SCAN+rVV10 in VASP. The learned potential PET-MAD ranked its faces and endings, and with D3 chose the arrangement, and but for magnetic metals and some other magnets set the film's thinning and inner displacements and each slab's far face, which DFT holds as they are. r²SCAN+rVV10 in our DFT code (PAW, 480 eV, dipole correction) relaxed up to 6 Å on each side of the interface, and the same atoms of each slab alone, for up to three pairs of endings. The values are those of the pair with the highest work of separation less the cost of its two cuts, which is the potential's less what the bare slabs gain in DFT. Band edges are those of the unstrained bulk crystals in HSE06, plus any spin–orbit shift from r²SCAN in VASP, lined up by the atoms' potentials in each slab's middle, and followed to the interface along any field there.", "check_against_measurements": {"summary": "The valence offsets were compared with published measurements on 103 pairs, whatever face was measured, and the conduction offsets on 40, many of them derived from measured gaps. They were 0.91 and 0.93 eV off (root mean square). Half of the valence offsets were within 0.38 eV, but 19 missed by over 1 eV, and the worst by 3.9 eV. Sorted afterwards, those with a face that is said to be made neutral by a partly filled plane, or with a warning of a field, did no better than predicting no change, and those with a gap of over 6 eV were about 1.2 eV off. The work and the dipole are unchecked. About a fifth of the library was added after this comparison: most of its magnets, ordered alloys and semimetals, every crystal of over 24 atoms, and those with Pr, Nd or a noble gas.", "properties": {"valence offset": {"bar": "missed, with a mean error in a change of 0.92 eV, against a bar of 0.35 and 1.76 for predicting no change", "least_change_taken_as_resolved": "0.95 eV"}, "conduction offset": {"bar": "missed, with a mean error in a change of 0.70 eV, against a bar of 0.35 and 1.42 for predicting no change", "least_change_taken_as_resolved": "0.95 eV"}}}, "known_limit": "Our DFT code often warns that a k-mesh, which is shifted off Γ, lacks the crystal's symmetry. For 107 bulk crystals with that warning, the HSE06 gaps were within 0.1 eV of VASP's. Its effect on the slabs is untested.", "warnings": ["Nothing tests how far the two crystals would react in time, or whether this interface could be grown. Other faces, endings or oxygen contents can give very different values."], "caution": "Some of these results are doubtful; see the notes after them.", "substrate": {"formula": "Sr2Ta2O7", "space_group": "Cmcm", "lattice_lengths_A": [3.955, 27.185, 5.689], "face": "(010)", "cells_in_the_ending": 1, "outer_planes_before_relaxing": "SrO₂, TaO at 1.6 Å", "on_the_relaxed_bare_face": "each element's outermost atom lies at a depth of 0.0 Å for O, 0.5 Å for Sr and 1.2 Å for Ta", "hse06_gap_eV": 4.36, "r2scan_rvv10_gap_without_spin_orbit_coupling_eV": 3.43, "spin_orbit_coupling_included": true, "bare_ionisation_energy_eV": 7.55, "bare_electron_affinity_eV": 3.19}, "film": {"formula": "MgSiAs2", "space_group": "I-42d", "lattice_lengths_A": [5.901, 5.901, 10.67], "face": "(101)", "cells_in_the_ending": 2, "outer_planes_before_relaxing": "As, Mg₂ at 0.6 Å, As₂ at 1.5 Å, Si₂ at 1.9 Å", "on_the_relaxed_bare_face": "each element's outermost atom lies at a depth of 0.0 Å for As, 0.7 Å for Mg and 1.6 Å for Si", "note": "The lattice lengths are the unstrained crystal's, and the bare levels the strained film's.", "hse06_gap_eV": 1.76, "r2scan_rvv10_gap_without_spin_orbit_coupling_eV": 1.47, "spin_orbit_coupling_included": true, "bare_ionisation_energy_eV": 4.86, "bare_electron_affinity_eV": 3.1}, "fit": "2 cells of MgSiAs₂(101) on 3 of Sr₂Ta₂O₇(010), with [010] along [001], in 67.5 Å² and 212 atoms; the film is strained by −2.7% and −3.6% in the plane and +2.4% along its normal", "values": {"valence_offset_eV": 3.4, "conduction_offset_eV": 0.8, "work_of_separation_J_per_m2": 0.85, "shortest_distance_across_A": 1.98, "interface_dipole_eV": 0.7, "alignment": "staggered (type II), with the lower conduction edge in Sr₂Ta₂O₇ and the higher valence edge in MgSiAs₂"}, "standard_errors": {}, "definitions": {"valence_offset_eV": "The film's valence edge less the substrate's.", "conduction_offset_eV": "The film's conduction edge less the substrate's.", "work_of_separation_J_per_m2": "The energy to part the interface into two relaxed slabs, with the film still strained.", "shortest_distance_across_A": "The shortest distance between an atom of the substrate and one of the film.", "interface_dipole_eV": "How far joining raises the film's levels against the substrate's, from where a common vacuum level puts them."}, "search": ["the learned potential PET-MAD, with D3's dispersion, relaxed 32 placings of 2 pairs of endings, and has a work of separation of 0.90 J/m² for this one", "Sr₂Ta₂O₇ ends, before relaxing and in one cell of its face, in SrO₂, TaO at 1.6 Å", "MgSiAs₂(101) is made neutral by a partly filled outer plane, and ends, before relaxing and in 2 cells of its face, in As, Mg₂ at 0.6 Å, As₂ at 1.5 Å, Si₂ at 1.9 Å"], "other_endings": ["in the same DFT with MgSiAs₂ ending in Mg, As at 0.6 Å, Mg at 1.3 Å, As₂ at 2.1 Å, which ranks 0.07 J/m² behind: valence offset +3.14 eV, conduction offset +0.54 eV, dipole +0.72 eV and work of separation 0.80 J/m², with a bare ionisation energy of 5.14 eV for MgSiAs₂ and Mg–O nearest across (its joined cell's furthest atom, of Sr, moved 1.00 Å; less sure, for a rearranged bare slab)"], "bonding": "shortest distance across 1.98 Å (Mg–O, the film's atom first); contacts within 1.17 times their covalent radii and 0.7 Å of both atoms' shortest: Mg–O 3.0 per nm² at 1.98–1.99 Å, As–Sr 7.4 per nm² at 3.10–3.61 Å", "structure": {"cell_A": [[0.0, 5.689, 0.0], [-11.865, 0.0, 0.0], [0.0, 0.0, 67.2]], "symbols": "Sr O O Ta O O O Ta Sr O O O O Sr Ta O O O Ta O O Sr Sr O O Ta O O O Ta Sr O O O O Sr Ta O O O Ta O O Sr Sr O O Ta O O O Ta Sr O O O O Sr Ta O O O Ta O O Sr Sr O O Ta O O O Ta Sr O O O O Sr Ta O O O Ta O O Sr Sr O O Ta O O O Ta Sr O O O O Sr Ta O O O Ta O O Sr Sr O O Ta O O O Ta Sr O O O O Sr Ta O O O Ta O O Sr As Mg Mg As As Si Si As As Si Si As As Mg Mg As As Mg Mg As As Si Si As As Si Si As As Mg Mg As As Mg Mg As As Si Si As As Si Si As As Mg Mg As As Mg Mg As As Si Si As As Si Si As As Mg Mg As As Mg Mg As As Si Si As As Si Si As As Mg Mg As", "substrate_atoms": 132, "positions_from_the_learned_potential_A": [[-7.91, 4.26, 7.84], [-5.93, 2.86, 7.34], [-5.93, 5.66, 7.35], [-5.93, 1.42, 8.46], [-7.91, 1.42, 8.82], [-5.94, 2.82, 10.18], [-5.93, 0.03, 10.19], [-5.93, 4.27, 11.41], [-7.9, 1.42, 11.42], [-7.91, 4.27, 11.62], [-5.93, 2.84, 12.9], [-5.93, 0.0, 12.9], [-3.95, 1.42, 14.18], [-3.95, 4.27, 14.35], [-5.93, 1.42, 14.4], [-5.93, 2.89, 15.6], [-5.93, 5.64, 15.6], [-3.95, 4.27, 16.96], [-5.93, 4.27, 17.25], [-5.93, 2.91, 18.52], [-5.93, 5.63, 18.52], [-3.95, 1.42, 18.69], [-5.93, 4.27, 20.7], [-7.91, 2.78, 20.87], [-7.91, 0.06, 20.87], [-7.91, 1.42, 22.14], [-5.93, 1.42, 22.43], [-3.95, 2.8, 23.79], [-3.95, 0.05, 23.79], [-7.91, 4.27, 25.0], [-5.93, 1.42, 25.04], [-5.93, 4.27, 25.21], [-7.91, 2.84, 26.49], [-7.91, 0.0, 26.49], [-5.92, 1.47, 27.83], [-5.92, 4.28, 27.88], [-7.9, 1.42, 27.96], [-8.09, 2.82, 29.23], [-7.93, 5.58, 29.08], [-5.88, 4.13, 30.39], [-7.83, 4.29, 30.81], [-4.0, 3.09, 32.34], [-4.1, 0.19, 31.9], [-6.1, 1.49, 32.84], [-3.95, 4.26, 7.84], [-1.98, 2.86, 7.34], [-1.98, 5.66, 7.35], [-1.98, 1.42, 8.46], [-3.95, 1.42, 8.82], [-1.98, 2.82, 10.18], [-1.98, 0.03, 10.19], [-1.97, 4.27, 11.41], [-3.95, 1.42, 11.42], [-3.95, 4.27, 11.62], [-1.98, 2.84, 12.9], [-1.98, 0.0, 12.9], [-0.0, 1.42, 14.18], [-0.0, 4.27, 14.35], [-1.98, 1.42, 14.4], [-1.98, 2.89, 15.6], [-1.98, 5.64, 15.6], [-0.0, 4.27, 16.96], [-1.98, 4.27, 17.25], [-1.98, 2.91, 18.52], [-1.98, 5.63, 18.52], [-0.0, 1.42, 18.69], [-1.98, 4.27, 20.7], [-3.95, 2.78, 20.87], [-3.95, 0.06, 20.87], [-3.95, 1.42, 22.14], [-1.98, 1.42, 22.43], [-0.0, 2.8, 23.79], [-0.0, 0.05, 23.79], [-3.95, 4.27, 25.0], [-1.98, 1.42, 25.04], [-1.98, 4.27, 25.21], [-3.95, 2.84, 26.49], [-3.95, 0.0, 26.49], [-1.97, 1.42, 27.75], [-1.97, 4.27, 27.96], [-3.94, 1.42, 27.99], [-3.78, 2.75, 29.34], [-3.88, 5.56, 29.14], [-2.0, 4.28, 30.68], [-4.02, 4.35, 30.9], [-11.78, 2.76, 31.92], [-0.06, 5.65, 32.22], [-2.04, 1.53, 31.39], [-11.86, 4.26, 7.84], [-9.89, 2.86, 7.34], [-9.89, 5.66, 7.35], [-9.89, 1.42, 8.46], [-11.86, 1.42, 8.82], [-9.89, 2.82, 10.18], [-9.89, 0.03, 10.19], [-9.88, 4.27, 11.41], [-11.86, 1.42, 11.42], [-11.86, 4.27, 11.62], [-9.89, 2.84, 12.9], [-9.89, 0.0, 12.9], [-7.91, 1.42, 14.18], [-7.91, 4.27, 14.35], [-9.89, 1.42, 14.4], [-9.89, 2.89, 15.6], [-9.89, 5.64, 15.6], [-7.91, 4.27, 16.96], [-9.89, 4.27, 17.25], [-9.89, 2.91, 18.52], [-9.89, 5.63, 18.52], [-7.91, 1.42, 18.69], [-9.89, 4.27, 20.7], [0.0, 2.78, 20.87], [0.0, 0.06, 20.87], [0.0, 1.42, 22.14], [-9.89, 1.42, 22.43], [-7.91, 2.8, 23.79], [-7.91, 0.05, 23.79], [0.0, 4.27, 25.0], [-9.89, 1.42, 25.04], [-9.89, 4.27, 25.21], [0.0, 2.84, 26.49], [0.0, 0.0, 26.49], [-9.91, 1.38, 27.81], [-9.88, 4.28, 27.93], [-0.0, 1.44, 27.96], [-0.01, 2.95, 29.17], [-0.07, 0.08, 29.31], [-9.89, 4.41, 30.58], [-11.85, 4.28, 30.93], [-7.87, 2.95, 32.03], [-7.71, 0.12, 31.8], [-9.72, 1.45, 31.2], [-6.68, 4.14, 59.86], [-4.2, 3.6, 59.06], [-10.47, 1.2, 58.84], [-1.87, 4.81, 58.87], [-7.88, 2.15, 58.71], [-0.26, 3.14, 58.27], [-6.41, 0.2, 58.19], [-4.42, 1.43, 57.69], [-10.4, 4.61, 57.47], [-2.52, 0.29, 56.9], [-8.53, 3.37, 56.74], [-0.95, 1.93, 56.35], [-6.73, 4.71, 56.22], [-10.93, 0.44, 55.42], [-4.8, 3.06, 55.57], [-3.05, 4.87, 54.85], [-9.01, 2.05, 54.84], [-1.19, 3.24, 54.17], [-7.13, 0.4, 54.17], [-11.15, 4.72, 53.29], [-5.22, 1.87, 53.29], [-9.4, 3.26, 52.85], [-3.47, 0.42, 52.85], [-1.64, 1.68, 52.17], [-7.57, 4.52, 52.17], [-11.68, 0.42, 51.49], [-5.75, 3.26, 51.49], [-9.93, 1.87, 51.05], [-4.0, 4.72, 51.05], [-8.03, 0.4, 50.17], [-2.09, 3.24, 50.17], [-0.26, 4.9, 49.53], [-6.19, 2.06, 49.53], [-10.28, 3.24, 48.88], [-4.35, 0.4, 48.88], [-8.37, 4.72, 48.0], [-2.44, 1.87, 48.0], [-6.63, 3.26, 47.56], [-0.69, 0.42, 47.56], [-10.73, 1.68, 46.88], [-4.79, 4.52, 46.88], [-8.9, 0.42, 46.2], [-2.97, 3.26, 46.2], [-7.15, 1.87, 45.76], [-1.22, 4.72, 45.76], [-5.25, 0.4, 44.88], [-11.18, 3.24, 44.88], [-9.34, 4.9, 44.24], [-3.41, 2.06, 44.24], [-7.5, 3.24, 43.59], [-1.57, 0.4, 43.59], [-5.59, 4.72, 42.71], [-11.52, 1.87, 42.71], [-3.85, 3.26, 42.27], [-9.78, 0.42, 42.27], [-7.95, 1.68, 41.59], [-2.02, 4.52, 41.59], [-6.12, 0.42, 40.91], [-0.19, 3.26, 40.91], [-4.38, 1.87, 40.47], [-10.31, 4.72, 40.47], [-2.47, 0.4, 39.59], [-8.4, 3.24, 39.59], [-6.51, 4.89, 38.92], [-0.59, 1.99, 38.94], [-4.74, 3.14, 38.2], [-10.71, 0.23, 38.16], [-2.8, 4.66, 37.51], [-8.72, 1.82, 37.64], [-1.15, 3.12, 36.94], [-7.0, 0.43, 36.96], [-5.2, 1.67, 36.04], [-11.21, 4.31, 36.08], [-3.43, 0.12, 35.55], [-9.26, 3.03, 35.75], [-1.77, 1.78, 35.04], [-7.76, 4.89, 35.06], [-11.6, 0.34, 34.11], [-3.59, 3.55, 34.2], [-9.12, 1.18, 34.25]], "relaxed_positions_A": [[-7.91, 4.26, 7.84], [-5.93, 2.86, 7.34], [-5.93, 5.66, 7.35], [-5.93, 1.42, 8.46], [-7.91, 1.42, 8.82], [-5.94, 2.82, 10.18], [-5.93, 0.03, 10.19], [-5.93, 4.27, 11.41], [-7.9, 1.42, 11.42], [-7.91, 4.27, 11.62], [-5.93, 2.84, 12.9], [-5.93, 0.0, 12.9], [-3.95, 1.42, 14.18], [-3.95, 4.27, 14.35], [-5.93, 1.42, 14.4], [-5.93, 2.89, 15.6], [-5.93, 5.64, 15.6], [-3.95, 4.27, 16.96], [-5.93, 4.27, 17.25], [-5.93, 2.91, 18.52], [-5.93, 5.63, 18.52], [-3.95, 1.42, 18.69], [-5.93, 4.27, 20.7], [-7.91, 2.78, 20.87], [-7.91, 0.06, 20.87], [-7.91, 1.42, 22.14], [-5.93, 1.42, 22.43], [-3.95, 2.8, 23.79], [-3.95, 0.05, 23.79], [-7.91, 4.27, 25.0], [-5.93, 1.42, 25.04], [-5.93, 4.27, 25.21], [-7.91, 2.84, 26.49], [-7.91, 0.0, 26.49], [-5.92, 1.48, 27.82], [-5.91, 4.27, 27.9], [-7.9, 1.41, 27.97], [-8.09, 2.81, 29.24], [-7.91, 5.56, 29.07], [-5.89, 4.11, 30.4], [-7.84, 4.29, 30.82], [-4.01, 3.11, 32.38], [-4.14, 0.19, 31.89], [-6.13, 1.49, 32.88], [-3.95, 4.26, 7.84], [-1.98, 2.86, 7.34], [-1.98, 5.66, 7.35], [-1.98, 1.42, 8.46], [-3.95, 1.42, 8.82], [-1.98, 2.82, 10.18], [-1.98, 0.03, 10.19], [-1.97, 4.27, 11.41], [-3.95, 1.42, 11.42], [-3.95, 4.27, 11.62], [-1.98, 2.84, 12.9], [-1.98, 0.0, 12.9], [0.0, 1.42, 14.18], [0.0, 4.27, 14.35], [-1.98, 1.42, 14.4], [-1.98, 2.89, 15.6], [-1.98, 5.64, 15.6], [0.0, 4.27, 16.96], [-1.98, 4.27, 17.25], [-1.98, 2.91, 18.52], [-1.98, 5.63, 18.52], [0.0, 1.42, 18.69], [-1.98, 4.27, 20.7], [-3.95, 2.78, 20.87], [-3.95, 0.06, 20.87], [-3.95, 1.42, 22.14], [-1.98, 1.42, 22.43], [0.0, 2.8, 23.79], [0.0, 0.05, 23.79], [-3.95, 4.27, 25.0], [-1.98, 1.42, 25.04], [-1.98, 4.27, 25.21], [-3.95, 2.84, 26.49], [-3.95, 0.0, 26.49], [-1.97, 1.42, 27.74], [-1.97, 4.27, 27.98], [-3.94, 1.42, 28.02], [-3.79, 2.77, 29.32], [-3.9, 5.56, 29.14], [-2.0, 4.29, 30.7], [-4.03, 4.34, 30.92], [-11.78, 2.77, 31.93], [-0.04, 5.66, 32.24], [-2.05, 1.53, 31.64], [-11.86, 4.26, 7.84], [-9.89, 2.86, 7.34], [-9.89, 5.66, 7.35], [-9.89, 1.42, 8.46], [-11.86, 1.42, 8.82], [-9.89, 2.82, 10.18], [-9.89, 0.03, 10.19], [-9.88, 4.27, 11.41], [-11.86, 1.42, 11.42], [-11.86, 4.27, 11.62], [-9.89, 2.84, 12.9], [-9.89, 0.0, 12.9], [-7.91, 1.42, 14.18], [-7.91, 4.27, 14.35], [-9.89, 1.42, 14.4], [-9.89, 2.89, 15.6], [-9.89, 5.64, 15.6], [-7.91, 4.27, 16.96], [-9.89, 4.27, 17.25], [-9.89, 2.91, 18.52], [-9.89, 5.63, 18.52], [-7.91, 1.42, 18.69], [-9.89, 4.27, 20.7], [0.0, 2.78, 20.87], [0.0, 0.06, 20.87], [0.0, 1.42, 22.14], [-9.89, 1.42, 22.43], [-7.91, 2.8, 23.79], [-7.91, 0.05, 23.79], [0.0, 4.27, 25.0], [-9.89, 1.42, 25.04], [-9.89, 4.27, 25.21], [0.0, 2.84, 26.49], [0.0, 0.0, 26.49], [-9.91, 1.38, 27.78], [-9.89, 4.28, 27.95], [-0.01, 1.44, 27.98], [0.0, 2.94, 29.18], [-0.06, 0.06, 29.3], [-9.9, 4.42, 30.58], [-11.85, 4.3, 30.94], [-7.89, 2.96, 32.05], [-7.7, 0.13, 31.77], [-9.73, 1.46, 31.26], [-6.67, 4.13, 59.9], [-4.19, 3.6, 59.1], [-10.46, 1.2, 58.87], [-1.86, 4.8, 58.9], [-7.87, 2.15, 58.74], [-0.25, 3.14, 58.3], [-6.4, 0.2, 58.22], [-4.4, 1.42, 57.72], [-10.38, 4.61, 57.5], [-2.51, 0.29, 56.93], [-8.52, 3.37, 56.77], [-0.94, 1.93, 56.38], [-6.72, 4.71, 56.25], [-10.92, 0.44, 55.46], [-4.78, 3.06, 55.61], [-3.04, 4.87, 54.88], [-9.0, 2.05, 54.87], [-1.18, 3.24, 54.2], [-7.11, 0.4, 54.2], [-11.14, 4.71, 53.32], [-5.2, 1.87, 53.32], [-9.39, 3.26, 52.88], [-3.46, 0.42, 52.88], [-1.63, 1.67, 52.21], [-7.56, 4.52, 52.21], [-11.67, 0.42, 51.53], [-5.74, 3.26, 51.53], [-9.92, 1.87, 51.08], [-3.99, 4.71, 51.08], [-8.01, 0.39, 50.21], [-2.08, 3.24, 50.21], [-0.24, 4.9, 49.56], [-6.18, 2.06, 49.56], [-10.27, 3.24, 48.91], [-4.33, 0.4, 48.91], [-8.36, 4.71, 48.03], [-2.43, 1.87, 48.03], [-6.61, 3.26, 47.59], [-0.68, 0.42, 47.59], [-10.71, 1.67, 46.92], [-4.78, 4.52, 46.92], [-8.89, 0.42, 46.24], [-2.96, 3.26, 46.24], [-7.14, 1.87, 45.79], [-1.21, 4.71, 45.79], [-5.24, 0.39, 44.92], [-11.17, 3.24, 44.92], [-9.33, 4.9, 44.27], [-3.4, 2.06, 44.27], [-7.49, 3.24, 43.62], [-1.56, 0.4, 43.62], [-5.58, 4.71, 42.74], [-11.51, 1.87, 42.74], [-3.83, 3.26, 42.3], [-9.77, 0.42, 42.3], [-7.94, 1.67, 41.63], [-2.0, 4.52, 41.63], [-6.11, 0.42, 40.95], [-0.18, 3.26, 40.95], [-4.36, 1.87, 40.5], [-10.3, 4.71, 40.5], [-2.46, 0.39, 39.63], [-8.39, 3.24, 39.63], [-6.48, 4.87, 38.94], [-0.58, 1.98, 38.95], [-4.71, 3.13, 38.24], [-10.72, 0.2, 38.2], [-2.78, 4.67, 37.52], [-8.74, 1.8, 37.68], [-1.15, 3.11, 36.96], [-7.01, 0.44, 37.02], [-5.21, 1.68, 36.07], [-11.21, 4.3, 36.11], [-3.44, 0.15, 35.57], [-9.27, 2.99, 35.78], [-1.77, 1.77, 35.05], [-7.77, 4.87, 35.12], [-11.58, 0.31, 34.17], [-3.64, 3.56, 34.29], [-9.09, 1.16, 34.28]], "largest_force_eV_per_A": 0.021}, "notes_on_the_results": {"warnings": ["MgSiAs₂'s bare levels, and so the dipole, are those of its partly filled plane, and may be far from a real surface's. So may the line-up, where the crystals hardly bond.", "The joined cell has rearranged, moving an atom of Mg in MgSiAs₂ by 2.0 Å, and another search could end elsewhere.", "Alone, the slab of MgSiAs₂ has rearranged, moving an atom of Mg by 1.9 Å. Its bare levels are that slab's, and the work is measured against it."]}, "run_times": ["structure search with the learned potential PET-MAD and D3 (212 atoms): 574 s on 16 vCPUs (Intel Xeon).", "r²SCAN+rVV10 potentials and edges of a bulk crystal in our DFT code, 2 runs (8 to 22 atoms): 7 to 14 s each on 16 vCPUs (AMD EPYC, Intel Xeon).", "HSE06 band edges of a bulk crystal in our DFT code (22 atoms): 16 s on 60 vCPUs (Intel Xeon).", "HSE06 band edges of a bulk crystal in our DFT code (8 atoms): 16 s on 16 vCPUs (AMD EPYC).", "r²SCAN+rVV10 relaxation of a slab in our DFT code, 5 runs (80 to 212 atoms): 89 to 1,114 s each on 16 vCPUs (AMD EPYC, Intel Xeon).", "r²SCAN+rVV10 single point of a slab in our DFT code, 5 runs (80 to 212 atoms): 39 to 522 s each on 16 vCPUs (AMD EPYC, Intel Xeon)."]}